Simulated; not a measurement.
{"property": "segregation of a dopant, solute or vacancy to a planar fault", "host": "RuAl", "host_structure": "B2", "fault": "antiphase boundary on (1 1 2), with a shift of 1/2[1 1 -1]", "guest": "Ni on a site of Ru", "series": ["Guests on sites of Ru at the antiphase boundary on (1 1 2), with a shift of 1/2[1 1 -1] in B2 RuAl"], "definition": "A segregation energy is that of the cell with the guest at a site, less that with it at the reference, 11.6 Å from the fault's middle. A negative one means that the fault binds the guest. As the clean fault relaxed, its two sides moved 0.5 Å sideways from the ideal structure's.", "method": "r²SCAN, with plane waves and PAW, in a fixed periodic cell of 160 sites, in which the faults lie 24 Å apart and the guest 8.4 Å from its images. The learned potential PET-MAD, which knows no charge, relaxed 15 starts, with the guest or its neighbours pushed off each site. r²SCAN relaxed every atom, from each ideal site, keeping each start's symmetry. The plane waves faded out smoothly about a cutoff of 480 eV, with Gaussian smearing of 0.2 eV, and energies are taken to zero width. It was relaxed on 3×3×1 k-points, and its energy is on 9×7×2. The DFT code's search for lower electronic states ran on each final structure, on the coarser mesh, and included magnetic ones. PBEsol and RPBE repeated the main sites as single points on r²SCAN's structures, at 360 and 360 eV. The structures were scaled by 0.998 for PBEsol and 1.013 for RPBE, which brings the pure host to that functional's own volume. There is no spin–orbit coupling, and no vibration or temperature. Neighbours are listed out to 3.15 Å, or to 1.22 times the nearest one's distance if that is more.", "known_errors": "These segregation energies haven't been checked against measurements. Wider or longer cells, or denser k-meshes, moved the energies of ten substitutional solutes in nonmagnetic elemental metals by 0.005 eV (5%) on average, and at most by 0.02. Larger cells weren't tried in compounds. A search with three times the starts and no symmetry changed one of 13 cases drawn at random, none of them an interstitial, by over 0.01 eV. That was Ni in TiN, by 0.06, which can leave its site in several directions. A metal's expansion is an estimate, corrected by the finer mesh's stress and a guessed stiffness, and can differ by 0.05 Å from its relaxed structure's.", "segregation_energy_on_the_site_nearest_the_fault's_middle_eV": {"r2SCAN": 0.3, "PBEsol": 0.234, "RPBE": 0.245}, "agreement": "The methods agree on the sign. They span 0.066, or 25% of their mean size.", "lowest_site_near_the_fault": {"height_ang": -3.02, "segregation_energy_eV": {"r2SCAN": 0.289, "PBEsol": 0.247, "RPBE": 0.251}}, "sites": [{"height_ang": -0.59, "segregation_energy_eV": {"r2SCAN": 0.3, "PBEsol": 0.234, "RPBE": 0.245}, "r2SCAN": {"without_the_guest": {"neighbours_ang": "2 Ru at 2.499, 1 Al at 2.580, 1 Al at 2.591, 1 Al at 2.643, 2 Al at 2.650, 1 Ru at 2.697, 2 Ru at 2.894, 1 Al at 2.903, 1 Ru at 2.975", "bader_charge_e": -1.26}, "neighbours_ang": "1 Al at 2.497, 2 Ru at 2.535, 1 Al at 2.538, 2 Al at 2.556, 1 Al at 2.566, 1 Ru at 2.717, 2 Ru at 2.856, 1 Ru at 2.910, 1 Al at 3.002", "move_off_the_site_ang": 0.1, "bader_charge_e": -0.84, "segregation_on_the_coarser_mesh_eV": 0.302}}, {"height_ang": -1.69, "segregation_energy_eV": {"r2SCAN": 0.514, "PBEsol": 0.466, "RPBE": 0.45}, "r2SCAN": {"without_the_guest": {"neighbours_ang": "2 Al at 2.511, 1 Al at 2.589, 1 Al at 2.594, 2 Al at 2.648, 1 Ru at 2.697, 1 Al at 2.722, 1 Al at 2.814, 2 Ru at 2.894, 1 Ru at 3.060, 2 Ru at 3.076", "bader_charge_e": -2.3}, "neighbours_ang": "2 Al at 2.507, 1 Al at 2.580, 1 Al at 2.606, 2 Al at 2.631, 1 Al at 2.668, 1 Ru at 2.686, 2 Ru at 2.888, 1 Ru at 2.965, 1 Al at 2.972, 2 Ru at 3.004", "move_off_the_site_ang": 0.09, "bader_charge_e": -1.08, "segregation_on_the_coarser_mesh_eV": 0.503}}, {"height_ang": -3.02, "segregation_energy_eV": {"r2SCAN": 0.289, "PBEsol": 0.247, "RPBE": 0.251}, "r2SCAN": {"without_the_guest": {"neighbours_ang": "1 Al at 2.486, 2 Al at 2.516, 1 Al at 2.580, 3 Al at 2.590, 1 Al at 2.602, 1 Ru at 2.975, 2 Ru at 2.997, 1 Ru at 3.002, 2 Ru at 3.076", "bader_charge_e": -2.39}, "neighbours_ang": "1 Al at 2.488, 2 Al at 2.522, 1 Al at 2.580, 2 Al at 2.596, 2 Al at 2.610, 1 Ru at 2.934, 3 Ru at 2.948, 2 Ru at 3.042", "move_off_the_site_ang": 0.03, "bader_charge_e": -1.18, "segregation_on_the_coarser_mesh_eV": 0.277}}, {"height_ang": -10.35, "segregation_energy_eV": {"r2SCAN": 0.002}, "r2SCAN": {"without_the_guest": {"neighbours_ang": "8 Al at 2.583, 6 Ru at 2.983", "bader_charge_e": -2.12}, "neighbours_ang": "4 Al at 2.585, 4 Al at 2.588, 6 Ru at 2.947", "move_off_the_site_ang": 0.0, "bader_charge_e": -1.06, "segregation_on_the_coarser_mesh_eV": 0.005}}, {"height_ang": -11.57, "role": "the reference", "stands_at_eV": 0.0, "r2SCAN": {"without_the_guest": {"neighbours_ang": "8 Al at 2.583, 6 Ru at 2.983", "bader_charge_e": -2.12}, "neighbours_ang": "8 Al at 2.586, 6 Ru at 2.948", "move_off_the_site_ang": 0.0, "bader_charge_e": -1.06}}], "relaxation_volume_at_the_reference_from_the_cell's_pressure_r2SCAN_ang3": -2.6, "clean_fault_r2SCAN": {"energy_mJ_per_m2": 942, "expansion_along_the_normal_ang": 0.1, "volume_for_each_site_ang3": 13.33}, "perfect_crystal_r2SCAN": {"space_group": "Pm-3m (221)", "unstrained_cell_to_which_the_indices_refer": {"a_ang": 2.983, "b_ang": 2.983, "c_ang": 2.983, "alpha": 90.0, "beta": 90.0, "gamma": 90.0}, "bulk_modulus_at_fixed_shape_and_sites_GPa": 220}, "structures_r2SCAN": {"about": "The atoms are those nearest the guest, in Å from it, with z along the fault's normal.", "cell_ang": [[8.438, 0.0, 0.0], [0.0, 10.334, 0.0], [0.0, -1.344, 24.459]], "at_a_height_of_-0.59_ang": ["Ni 0.000 0.000 0.000", "Al 0.000 2.497 0.034", "Ru 2.094 0.419 1.366", "Ru -2.094 0.419 1.366", "Al 0.000 0.865 -2.386", "Al 2.068 -0.935 -1.177", "Al -2.068 -0.935 -1.177", "Al 0.000 -2.566 0.008", "Ru 0.000 -1.237 2.420", "Ru 2.119 1.635 -0.996", "Ru -2.119 1.635 -0.996", "Ru 0.000 -1.730 -2.339", "Al 0.000 1.322 2.695", "Al 2.114 -2.179 1.481", "Al -2.114 -2.179 1.481", "Al 2.111 2.985 1.495", "Al -2.111 2.985 1.495", "Ru 0.000 3.432 -2.298", "Ru 2.106 0.009 -3.565", "Ru -2.106 0.009 -3.565", "Ru 2.104 -3.511 -0.990", "Ru -2.104 -3.511 -0.990", "Ru 4.219 -0.014 0.082", "Al 2.105 -0.472 3.866", "Al -2.105 -0.472 3.866", "Ru 0.000 3.904 2.493", "Al 0.000 -3.834 2.680"], "at_the_reference": ["Ni 0.000 0.000 0.000", "Al 0.000 0.864 -2.436", "Al -2.114 0.862 1.214", "Al 0.000 -0.864 2.438", "Al -2.115 -0.859 -1.217", "Al 0.000 2.586 -0.001", "Al 2.114 0.862 1.214", "Al 2.115 -0.859 -1.217", "Al 0.000 -2.587 0.000", "Ru 0.000 -1.701 -2.405", "Ru 0.000 1.702 2.405", "Ru -2.085 -1.704 1.203", "Ru 2.085 -1.704 1.203", "Ru -2.084 1.705 -1.204", "Ru 2.084 1.705 -1.204", "Ru -2.109 0.001 3.643", "Ru 2.109 0.001 3.643", "Ru -2.109 0.004 -3.646", "Ru 2.109 0.004 -3.646", "Ru -2.109 -3.440 -1.216", "Ru 2.109 -3.440 -1.216", "Ru 0.000 -3.444 2.431", "Ru -2.109 3.442 1.214", "Ru 0.000 3.445 -2.431", "Ru 2.109 3.442 1.214", "Ru 4.219 -0.001 0.002"]}, "run_times": ["r²SCAN relaxation of the perfect crystal, in the DFT code (2 atoms): 15 s on 8 vCPUs (AMD EPYC).", "a search of a boundary's structures on the learned potential PET-MAD (40 atoms): 31 s on 16 vCPUs (Intel Xeon).", "r²SCAN relaxation of a fault, with single points of it and of the perfect crystal, in the DFT code (40 atoms): 887 s on 16 vCPUs (AMD EPYC).", "a search of a guest's sites and forms on the learned potential PET-MAD (160 atoms): 59 s on 16 vCPUs (AMD EPYC).", "r²SCAN runs of the wide cell without a guest, in the DFT code, 2 runs (160 atoms): 278 to 563 s each on 16 vCPUs (AMD EPYC, Intel Xeon).", "r²SCAN relaxation and single point of a guest at one site, in the DFT code, 5 runs (160 atoms): 1,351 to 4,470 s each on 16 vCPUs (AMD EPYC, Intel Xeon, Intel Xeon 6975P-C).", "PBEsol search for the perfect crystal's volume, in the DFT code (2 atoms): 6 s on 8 vCPUs (AMD EPYC).", "PBEsol single points on r²SCAN's structures, in the DFT code, 4 runs (160 atoms): 376 to 1,769 s each on 16 vCPUs (AMD EPYC 9755, AMD EPYC 9R45, Intel Xeon).", "RPBE search for the perfect crystal's volume, in the DFT code (2 atoms): 9 s on 8 vCPUs (AMD EPYC).", "RPBE single points on r²SCAN's structures, in the DFT code, 4 runs (160 atoms): 717 to 3,172 s each on 16 vCPUs (AMD EPYC 9755, Intel Xeon, Intel Xeon 6975P-C)."]}